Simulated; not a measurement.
{"series": "Thermal ALD on CsCl-type RuSi(110) from Ru(acac)2(CO)2", "what_changes": "the co-reactant", "about": "These values are gathered from the members' own records, and the series may have further members that aren't given here. A pair of members is compared in the methods that have both. The methods disagree on it if two put it in opposite orders, each by more than any stated margin, and it's otherwise too close to tell if one is within that margin. Signs are counted likewise. A percentage is null where the mean size is within the margin. Agreement between methods doesn't show that they're right.", "quantities": [{"quantity": "the lowest temperature at which the film grows, limited or not, in K", "methods_and_checks": ["Our own mean-field simulations of thermal ALD on one face of the film, every 25 °C from 50 to 650 °C, with rate constants from plane-wave DFT: rev-vdW-DF2's structures and vibrations, and each functional's single points. Doses are 10 Pa of the precursor for 2 s and 100 Pa of each co-reactant for 10 s. optB88-vdW is close kin to rev-vdW-DF2, and RPBE has no dispersion, which can give a molecule a false barrier to landing. The model has only the film's own surface and buries free carbon only where a quantity says so, so it can miss the decomposition that ends a real window. It assumes that by-products never return, so that an uphill cycle can run, that a dose of Si or B limits itself, and that just one layer of a compound film can react in a cycle, and mixes freely. It also assumes that H and a co-reactant's own species don't crowd the precursor's, though in DFT's layers they do. Many windows rest on that, so a note gives rev-vdW-DF2's value with shared crowding where it differs. Each cycle has its own list of steps, whose choice can change a carbon-bearing precursor's growth hundreds of times, and decide whether there is any. A full layer can jam, since a step's products need their whole size in it, which can give a false lack of growth. Growth can be very sensitive to those sizes: making one residue 7% smaller cut one cycle's a hundredfold, and giving fragments that differ only in H their own sizes, in place of one, moved some onsets by over 200 K, in several functionals alike. Growth counts as the film's where it's near its composition, the precursor doesn't go on depositing with its residues, and no one foreign solid stays favoured, with over one atom a nm² of its foreign elements on the face, through all the doses (in unlimited growth, the precursor's) of the last cycle, or of most of the last ones where they swing. One usually is after some dose, so a real film may be impure. Growth doesn't count as self-limited where a longer dose of the precursor, or of a co-reactant with Al or Zn, was found to raise the deposit steeply, to several layers. All four functionals put every checked deposition from a halide, a carbonyl or RuO4 too far uphill, by about half of its enthalpy's mean size, so a lack of growth, or etching, may be false even where they agree. This model missed our pass mark against published processes (70% of each outcome right, and temperatures within 50 K, better than guessing their median and 75% in order). So did an earlier version, whose cases guided its changes. It ran at its own doses, on flat faces, and is fitted to no case, but wasn't built blind to any. Growth counted, self-limited or not, at any temperature that the paper tried, unless one foreign solid stayed favoured. The figures are rev-vdW-DF2's. Its new cases are too few for a pass. Of 6 processes that grew the metal, it grew it in 3, but all of those are just old cases with one more dose. In 6 that grew an oxide or a nitride, it grew no metal, but nothing else either. For 7 precursors, its temperatures of decomposition were a mean 219 K from the published ones (42% of the absolute temperature; +162 K with its sign), or 120 K (23%; +40 K) if their carbon can become graphite, against 85 K for guessing their median. Many of the published ones are only upper bounds, and one is disputed. On the old cases, which are no test of the changes, it grew the metal in 19 of the 24 that did (RPBE in 4, and rev-vdW-DF2 in 2 if every adsorbate crowds every other), and wrongly in 3 of the 11 that didn't. It was off by 78 K (16%; +58 K) in 18 lowest reported temperatures of growth, against 47 K for guessing, and by 267 K (50%; +255 K) in 8 of decomposition, or 126 K (24%; +37 K) with graphite, against 86 K. Temperatures outside 50 to 650 °C count as those ends, and without graphite 9 of the 15 precursors didn't decompose below 650 °C. Most of the processes that grew the metal burn the ligands of Ru, Rh or Ir, and none confirms the model's growth from a chloride, or of a silicide or an aluminide. The model also missed our pass mark on published processes for Co, Cu, Ni, Pt, W and four nitrides, with no silicide or aluminide among them. They were listed beforehand, but the model was then changed after runs on closely related cycles, and a few weren't calculated. In rev-vdW-DF2 it grew the metal in 13 of 15 that did (7 if every adsorbate crowds every other, and 4 in RPBE), though two of those were only a Cu precursor's own decomposition. The count stayed at 13 until more of nitrogen's steps were added, which made it 14, but that came after these results had been seen, so the gain is no test. It grew the metal in just 2 of 12 more that had been set aside as poorer tests. It grew a conducting nitride in 2 of 10 that did, and only from 450 °C. Of 28 that gave an oxide, another nitride or nothing, it wrongly grew the conductor in 11 (4 with that crowding), and nothing in 14. With O₂ or O₃ as the only co-reactant, all 12 processes of Co, Cu, Ni and W really gave oxides, but it gave the metal in 7. It was off by a mean 122 K (23% of the absolute temperature; +89 K with its sign) in 11 lowest reported temperatures of growth, most of all on the nitrides, against 79 K for guessing their median. In 11 temperatures of decomposition, many only bounds and none on Cu or Ni, it was off by 264 K (51%; +264 K), or 135 K (26%; +84 K) with graphite, against 66 K. Those figures count as 650 °C the 2 that didn't grow below that, and the 7 that didn't decompose (1 with graphite)."], "members": [{"member": "Si2H6", "note": "None up to 923 K in rev-vdW-DF2, r²SCAN+rVV10, optB88-vdW and RPBE. The precursor's carbon has no sink in the model's main runs, so any that stays shuts the face, and limits the growth by assumption. A lack of deposition by the precursor alone, or a window's upper end, is therefore no sign that it's stable. In the other limit, if its carbon can also become graphite with no barrier, which may be too easy, the precursor alone still stops up to 650 °C in rev-vdW-DF2. Other residues, or fragments that don't reach bare C, can still shut the face, so that is no sign of stability either. Near or below the simulated amounts of O*, DFT's layers rebuild the face or react, so their saturation is unsure, and a real face may go on reacting."}, {"member": "Si3H8", "note": "None up to 923 K in rev-vdW-DF2, r²SCAN+rVV10, optB88-vdW and RPBE. The precursor's carbon has no sink in the model's main runs, so any that stays shuts the face, and limits the growth by assumption. A lack of deposition by the precursor alone, or a window's upper end, is therefore no sign that it's stable. In the other limit, if its carbon can also become graphite with no barrier, which may be too easy, the precursor alone still stops up to 650 °C in rev-vdW-DF2. Other residues, or fragments that don't reach bare C, can still shut the face, so that is no sign of stability either. Near or below the simulated amounts of O*, DFT's layers rebuild the face or react, so their saturation is unsure, and a real face may go on reacting."}, {"member": "SiCl4 and then H2", "note": "None up to 923 K in optB88-vdW and RPBE. The cycles already deposit from 673 K in optB88-vdW (solid SiO2), and only the favouring of that solid keeps this from counting. How much of it would form wasn't calculated. At 400 °C rev-vdW-DF2 favours solid C after Ru(acac)2(CO)2, by 1.03 eV an atom; and C after SiCl4, by 1.04 eV an atom. The model keeps such atoms on top, for another dose to remove, so a real film may be less pure, or that solid. At 400 and 475 °C in rev-vdW-DF2; 475 and 625 °C in r²SCAN+rVV10 the deposit's ratio of Si to Ru is over an eighth off 1, so some or all of it is another silicide or the metal, though it counts as RuSi. The precursor's carbon has no sink in the model's main runs, so any that stays shuts the face, and limits the growth by assumption. A lack of deposition by the precursor alone, or a window's upper end, is therefore no sign that it's stable. In the other limit, if its carbon can also become graphite with no barrier, which may be too easy, the precursor alone still stops up to 650 °C in rev-vdW-DF2. Other residues, or fragments that don't reach bare C, can still shut the face, so that is no sign of stability either. Near or below the simulated amounts of O*, DFT's layers rebuild the face or react, so their saturation is unsure, and a real face may go on reacting.", "rev-vdW-DF2": 673.0, "r²SCAN+rVV10": 748.0}, {"member": "SiH2Cl2", "note": "None up to 923 K in rev-vdW-DF2, r²SCAN+rVV10, optB88-vdW and RPBE. The precursor's carbon has no sink in the model's main runs, so any that stays shuts the face, and limits the growth by assumption. A lack of deposition by the precursor alone, or a window's upper end, is therefore no sign that it's stable. In the other limit, if its carbon can also become graphite with no barrier, which may be too easy, the precursor alone still stops up to 650 °C in rev-vdW-DF2. Other residues, or fragments that don't reach bare C, can still shut the face, so that is no sign of stability either. Near or below the simulated amounts of O*, DFT's layers rebuild the face or react, so their saturation is unsure, and a real face may go on reacting."}, {"member": "SiH2I2", "note": "None up to 923 K in rev-vdW-DF2, r²SCAN+rVV10, optB88-vdW and RPBE. The precursor's carbon has no sink in the model's main runs, so any that stays shuts the face, and limits the growth by assumption. A lack of deposition by the precursor alone, or a window's upper end, is therefore no sign that it's stable. In the other limit, if its carbon can also become graphite with no barrier, which may be too easy, the precursor alone still stops up to 650 °C in rev-vdW-DF2. Other residues, or fragments that don't reach bare C, can still shut the face, so that is no sign of stability either. Near or below the simulated amounts of O*, DFT's layers rebuild the face or react, so their saturation is unsure, and a real face may go on reacting."}, {"member": "SiH3CH3", "note": "None up to 923 K in rev-vdW-DF2, r²SCAN+rVV10, optB88-vdW and RPBE. The precursor's carbon has no sink in the model's main runs, so any that stays shuts the face, and limits the growth by assumption. A lack of deposition by the precursor alone, or a window's upper end, is therefore no sign that it's stable. In the other limit, if its carbon can also become graphite with no barrier, which may be too easy, the precursor alone still stops up to 650 °C in rev-vdW-DF2. Other residues, or fragments that don't reach bare C, can still shut the face, so that is no sign of stability either. Near or below the simulated amounts of O*, DFT's layers rebuild the face or react, so their saturation is unsure, and a real face may go on reacting."}, {"member": "SiH3Cl", "note": "None up to 923 K in rev-vdW-DF2, r²SCAN+rVV10, optB88-vdW and RPBE. The precursor's carbon has no sink in the model's main runs, so any that stays shuts the face, and limits the growth by assumption. A lack of deposition by the precursor alone, or a window's upper end, is therefore no sign that it's stable. In the other limit, if its carbon can also become graphite with no barrier, which may be too easy, the precursor alone still stops up to 650 °C in rev-vdW-DF2. Other residues, or fragments that don't reach bare C, can still shut the face, so that is no sign of stability either. Near or below the simulated amounts of O* and SiCl*, DFT's layers rebuild the face or react, so their saturation is unsure, and a real face may go on reacting."}, {"member": "SiH3N(CH3)2", "note": "None up to 923 K in rev-vdW-DF2, r²SCAN+rVV10, optB88-vdW and RPBE. The precursor's carbon has no sink in the model's main runs, so any that stays shuts the face, and limits the growth by assumption. A lack of deposition by the precursor alone, or a window's upper end, is therefore no sign that it's stable. In the other limit, if its carbon can also become graphite with no barrier, which may be too easy, the precursor alone still stops up to 650 °C in rev-vdW-DF2. Other residues, or fragments that don't reach bare C, can still shut the face, so that is no sign of stability either. Near or below the simulated amounts of O*, DFT's layers rebuild the face or react, so their saturation is unsure, and a real face may go on reacting."}, {"member": "SiH4", "note": "None up to 923 K in rev-vdW-DF2, r²SCAN+rVV10, optB88-vdW and RPBE. The precursor's carbon has no sink in the model's main runs, so any that stays shuts the face, and limits the growth by assumption. A lack of deposition by the precursor alone, or a window's upper end, is therefore no sign that it's stable. In the other limit, if its carbon can also become graphite with no barrier, which may be too easy, the precursor alone still stops up to 650 °C in rev-vdW-DF2. Other residues, or fragments that don't reach bare C, can still shut the face, so that is no sign of stability either. Near or below the simulated amounts of O*, DFT's layers rebuild the face or react, so their saturation is unsure, and a real face may go on reacting."}, {"member": "SiH4 and then H2", "note": "None up to 923 K in rev-vdW-DF2, r²SCAN+rVV10, optB88-vdW and RPBE. The precursor's carbon has no sink in the model's main runs, so any that stays shuts the face, and limits the growth by assumption. A lack of deposition by the precursor alone, or a window's upper end, is therefore no sign that it's stable. In the other limit, if its carbon can also become graphite with no barrier, which may be too easy, the precursor alone still stops up to 650 °C in rev-vdW-DF2. Other residues, or fragments that don't reach bare C, can still shut the face, so that is no sign of stability either. Near or below the simulated amounts of O*, DFT's layers rebuild the face or react, so their saturation is unsure, and a real face may go on reacting."}, {"member": "SiHCl3 and then H2", "note": "None up to 923 K in optB88-vdW and RPBE. The cycles already deposit from 648 K in rev-vdW-DF2 (solid SiO2) and 673 K in r²SCAN+rVV10 (solid SiO2), and only the favouring of that solid keeps this from counting. How much of it would form wasn't calculated. At 400 °C rev-vdW-DF2 favours solid C after Ru(acac)2(CO)2, by 1.03 eV an atom; and C after SiHCl3, by 0.94 eV an atom. The model keeps such atoms on top, for another dose to remove, so a real film may be less pure, or that solid. At 400 and 550 to 650 °C in rev-vdW-DF2; 475 to 500 °C in r²SCAN+rVV10 the deposit's ratio of Si to Ru is over an eighth off 1, so some or all of it is another silicide or the metal, though it counts as RuSi. The precursor's carbon has no sink in the model's main runs, so any that stays shuts the face, and limits the growth by assumption. A lack of deposition by the precursor alone, or a window's upper end, is therefore no sign that it's stable. In the other limit, if its carbon can also become graphite with no barrier, which may be too easy, the precursor alone still stops up to 650 °C in rev-vdW-DF2. Other residues, or fragments that don't reach bare C, can still shut the face, so that is no sign of stability either. In rev-vdW-DF2 at 250 to 375 °C a dose converts or removes nearly all of the main solid in the one layer within reach, so with a deeper reach it might go on. Near or below the simulated amounts of O*, DFT's layers rebuild the face or react, so their saturation is unsure, and a real face may go on reacting.", "rev-vdW-DF2": 673.0, "r²SCAN+rVV10": 748.0}], "agreement": {"margin": 25.0, "r²SCAN+rVV10 against rev-vdW-DF2": {"on_each_member's_sign": {"agree": 2, "disagree": 0}, "on_each_pair's_order": {"agree": 0, "disagree": 0, "too_close_to_tell": 1}, "mean_difference": 75.0, "mean_absolute_difference_as_percent_of_the_mean_size": 11.1, "mean_absolute_difference_in_changes_between_members_as_percent_of_their_mean_size": null}}}, {"quantity": "the width of the film's window of self-limited growth up to 400 °C, in K (25 for each temperature in it)", "methods_and_checks": ["Our own mean-field simulations of thermal ALD on one face of the film, every 25 °C from 50 to 650 °C, with rate constants from plane-wave DFT: rev-vdW-DF2's structures and vibrations, and each functional's single points. Doses are 10 Pa of the precursor for 2 s and 100 Pa of each co-reactant for 10 s. optB88-vdW is close kin to rev-vdW-DF2, and RPBE has no dispersion, which can give a molecule a false barrier to landing. The model has only the film's own surface and buries free carbon only where a quantity says so, so it can miss the decomposition that ends a real window. It assumes that by-products never return, so that an uphill cycle can run, that a dose of Si or B limits itself, and that just one layer of a compound film can react in a cycle, and mixes freely. It also assumes that H and a co-reactant's own species don't crowd the precursor's, though in DFT's layers they do. Many windows rest on that, so a note gives rev-vdW-DF2's value with shared crowding where it differs. Each cycle has its own list of steps, whose choice can change a carbon-bearing precursor's growth hundreds of times, and decide whether there is any. A full layer can jam, since a step's products need their whole size in it, which can give a false lack of growth. Growth can be very sensitive to those sizes: making one residue 7% smaller cut one cycle's a hundredfold, and giving fragments that differ only in H their own sizes, in place of one, moved some onsets by over 200 K, in several functionals alike. Growth counts as the film's where it's near its composition, the precursor doesn't go on depositing with its residues, and no one foreign solid stays favoured, with over one atom a nm² of its foreign elements on the face, through all the doses (in unlimited growth, the precursor's) of the last cycle, or of most of the last ones where they swing. One usually is after some dose, so a real film may be impure. Growth doesn't count as self-limited where a longer dose of the precursor, or of a co-reactant with Al or Zn, was found to raise the deposit steeply, to several layers. All four functionals put every checked deposition from a halide, a carbonyl or RuO4 too far uphill, by about half of its enthalpy's mean size, so a lack of growth, or etching, may be false even where they agree. This model missed our pass mark against published processes (70% of each outcome right, and temperatures within 50 K, better than guessing their median and 75% in order). So did an earlier version, whose cases guided its changes. It ran at its own doses, on flat faces, and is fitted to no case, but wasn't built blind to any. Growth counted, self-limited or not, at any temperature that the paper tried, unless one foreign solid stayed favoured. The figures are rev-vdW-DF2's. Its new cases are too few for a pass. Of 6 processes that grew the metal, it grew it in 3, but all of those are just old cases with one more dose. In 6 that grew an oxide or a nitride, it grew no metal, but nothing else either. For 7 precursors, its temperatures of decomposition were a mean 219 K from the published ones (42% of the absolute temperature; +162 K with its sign), or 120 K (23%; +40 K) if their carbon can become graphite, against 85 K for guessing their median. Many of the published ones are only upper bounds, and one is disputed. On the old cases, which are no test of the changes, it grew the metal in 19 of the 24 that did (RPBE in 4, and rev-vdW-DF2 in 2 if every adsorbate crowds every other), and wrongly in 3 of the 11 that didn't. It was off by 78 K (16%; +58 K) in 18 lowest reported temperatures of growth, against 47 K for guessing, and by 267 K (50%; +255 K) in 8 of decomposition, or 126 K (24%; +37 K) with graphite, against 86 K. Temperatures outside 50 to 650 °C count as those ends, and without graphite 9 of the 15 precursors didn't decompose below 650 °C. Most of the processes that grew the metal burn the ligands of Ru, Rh or Ir, and none confirms the model's growth from a chloride, or of a silicide or an aluminide. The model also missed our pass mark on published processes for Co, Cu, Ni, Pt, W and four nitrides, with no silicide or aluminide among them. They were listed beforehand, but the model was then changed after runs on closely related cycles, and a few weren't calculated. In rev-vdW-DF2 it grew the metal in 13 of 15 that did (7 if every adsorbate crowds every other, and 4 in RPBE), though two of those were only a Cu precursor's own decomposition. The count stayed at 13 until more of nitrogen's steps were added, which made it 14, but that came after these results had been seen, so the gain is no test. It grew the metal in just 2 of 12 more that had been set aside as poorer tests. It grew a conducting nitride in 2 of 10 that did, and only from 450 °C. Of 28 that gave an oxide, another nitride or nothing, it wrongly grew the conductor in 11 (4 with that crowding), and nothing in 14. With O₂ or O₃ as the only co-reactant, all 12 processes of Co, Cu, Ni and W really gave oxides, but it gave the metal in 7. It was off by a mean 122 K (23% of the absolute temperature; +89 K with its sign) in 11 lowest reported temperatures of growth, most of all on the nitrides, against 79 K for guessing their median. In 11 temperatures of decomposition, many only bounds and none on Cu or Ni, it was off by 264 K (51%; +264 K), or 135 K (26%; +84 K) with graphite, against 66 K. Those figures count as 650 °C the 2 that didn't grow below that, and the 7 that didn't decompose (1 with graphite)."], "members": [{"member": "Si2H6", "note": "The precursor's carbon has no sink in the model's main runs, so any that stays shuts the face, and limits the growth by assumption. A lack of deposition by the precursor alone, or a window's upper end, is therefore no sign that it's stable. In the other limit, if its carbon can also become graphite with no barrier, which may be too easy, the precursor alone still stops up to 650 °C in rev-vdW-DF2. Other residues, or fragments that don't reach bare C, can still shut the face, so that is no sign of stability either. Near or below the simulated amounts of O*, DFT's layers rebuild the face or react, so their saturation is unsure, and a real face may go on reacting.", "rev-vdW-DF2": 0.0, "r²SCAN+rVV10": 0.0, "optB88-vdW": 0.0, "RPBE": 0.0}, {"member": "Si3H8", "note": "The precursor's carbon has no sink in the model's main runs, so any that stays shuts the face, and limits the growth by assumption. A lack of deposition by the precursor alone, or a window's upper end, is therefore no sign that it's stable. In the other limit, if its carbon can also become graphite with no barrier, which may be too easy, the precursor alone still stops up to 650 °C in rev-vdW-DF2. Other residues, or fragments that don't reach bare C, can still shut the face, so that is no sign of stability either. Near or below the simulated amounts of O*, DFT's layers rebuild the face or react, so their saturation is unsure, and a real face may go on reacting.", "rev-vdW-DF2": 0.0, "r²SCAN+rVV10": 0.0, "optB88-vdW": 0.0, "RPBE": 0.0}, {"member": "SiCl4 and then H2", "note": "At 400 °C rev-vdW-DF2 favours solid C after Ru(acac)2(CO)2, by 1.03 eV an atom; and C after SiCl4, by 1.04 eV an atom. The model keeps such atoms on top, for another dose to remove, so a real film may be less pure, or that solid. At 400 and 475 °C in rev-vdW-DF2; 475 and 625 °C in r²SCAN+rVV10 the deposit's ratio of Si to Ru is over an eighth off 1, so some or all of it is another silicide or the metal, though it counts as RuSi. The precursor's carbon has no sink in the model's main runs, so any that stays shuts the face, and limits the growth by assumption. A lack of deposition by the precursor alone, or a window's upper end, is therefore no sign that it's stable. In the other limit, if its carbon can also become graphite with no barrier, which may be too easy, the precursor alone still stops up to 650 °C in rev-vdW-DF2. Other residues, or fragments that don't reach bare C, can still shut the face, so that is no sign of stability either. Near or below the simulated amounts of O*, DFT's layers rebuild the face or react, so their saturation is unsure, and a real face may go on reacting.", "rev-vdW-DF2": 25.0, "r²SCAN+rVV10": 0.0, "optB88-vdW": 0.0, "RPBE": 0.0}, {"member": "SiH2Cl2", "note": "The precursor's carbon has no sink in the model's main runs, so any that stays shuts the face, and limits the growth by assumption. A lack of deposition by the precursor alone, or a window's upper end, is therefore no sign that it's stable. In the other limit, if its carbon can also become graphite with no barrier, which may be too easy, the precursor alone still stops up to 650 °C in rev-vdW-DF2. Other residues, or fragments that don't reach bare C, can still shut the face, so that is no sign of stability either. Near or below the simulated amounts of O*, DFT's layers rebuild the face or react, so their saturation is unsure, and a real face may go on reacting.", "rev-vdW-DF2": 0.0, "r²SCAN+rVV10": 0.0, "optB88-vdW": 0.0, "RPBE": 0.0}, {"member": "SiH2I2", "note": "The precursor's carbon has no sink in the model's main runs, so any that stays shuts the face, and limits the growth by assumption. A lack of deposition by the precursor alone, or a window's upper end, is therefore no sign that it's stable. In the other limit, if its carbon can also become graphite with no barrier, which may be too easy, the precursor alone still stops up to 650 °C in rev-vdW-DF2. Other residues, or fragments that don't reach bare C, can still shut the face, so that is no sign of stability either. Near or below the simulated amounts of O*, DFT's layers rebuild the face or react, so their saturation is unsure, and a real face may go on reacting.", "rev-vdW-DF2": 0.0, "r²SCAN+rVV10": 0.0, "optB88-vdW": 0.0, "RPBE": 0.0}, {"member": "SiH3CH3", "note": "The precursor's carbon has no sink in the model's main runs, so any that stays shuts the face, and limits the growth by assumption. A lack of deposition by the precursor alone, or a window's upper end, is therefore no sign that it's stable. In the other limit, if its carbon can also become graphite with no barrier, which may be too easy, the precursor alone still stops up to 650 °C in rev-vdW-DF2. Other residues, or fragments that don't reach bare C, can still shut the face, so that is no sign of stability either. Near or below the simulated amounts of O*, DFT's layers rebuild the face or react, so their saturation is unsure, and a real face may go on reacting.", "rev-vdW-DF2": 0.0, "r²SCAN+rVV10": 0.0, "optB88-vdW": 0.0, "RPBE": 0.0}, {"member": "SiH3Cl", "note": "The precursor's carbon has no sink in the model's main runs, so any that stays shuts the face, and limits the growth by assumption. A lack of deposition by the precursor alone, or a window's upper end, is therefore no sign that it's stable. In the other limit, if its carbon can also become graphite with no barrier, which may be too easy, the precursor alone still stops up to 650 °C in rev-vdW-DF2. Other residues, or fragments that don't reach bare C, can still shut the face, so that is no sign of stability either. Near or below the simulated amounts of O* and SiCl*, DFT's layers rebuild the face or react, so their saturation is unsure, and a real face may go on reacting.", "rev-vdW-DF2": 0.0, "r²SCAN+rVV10": 0.0, "optB88-vdW": 0.0, "RPBE": 0.0}, {"member": "SiH3N(CH3)2", "note": "The precursor's carbon has no sink in the model's main runs, so any that stays shuts the face, and limits the growth by assumption. A lack of deposition by the precursor alone, or a window's upper end, is therefore no sign that it's stable. In the other limit, if its carbon can also become graphite with no barrier, which may be too easy, the precursor alone still stops up to 650 °C in rev-vdW-DF2. Other residues, or fragments that don't reach bare C, can still shut the face, so that is no sign of stability either. Near or below the simulated amounts of O*, DFT's layers rebuild the face or react, so their saturation is unsure, and a real face may go on reacting.", "rev-vdW-DF2": 0.0, "r²SCAN+rVV10": 0.0, "optB88-vdW": 0.0, "RPBE": 0.0}, {"member": "SiH4", "note": "The precursor's carbon has no sink in the model's main runs, so any that stays shuts the face, and limits the growth by assumption. A lack of deposition by the precursor alone, or a window's upper end, is therefore no sign that it's stable. In the other limit, if its carbon can also become graphite with no barrier, which may be too easy, the precursor alone still stops up to 650 °C in rev-vdW-DF2. Other residues, or fragments that don't reach bare C, can still shut the face, so that is no sign of stability either. Near or below the simulated amounts of O*, DFT's layers rebuild the face or react, so their saturation is unsure, and a real face may go on reacting.", "rev-vdW-DF2": 0.0, "r²SCAN+rVV10": 0.0, "optB88-vdW": 0.0, "RPBE": 0.0}, {"member": "SiH4 and then H2", "note": "The precursor's carbon has no sink in the model's main runs, so any that stays shuts the face, and limits the growth by assumption. A lack of deposition by the precursor alone, or a window's upper end, is therefore no sign that it's stable. In the other limit, if its carbon can also become graphite with no barrier, which may be too easy, the precursor alone still stops up to 650 °C in rev-vdW-DF2. Other residues, or fragments that don't reach bare C, can still shut the face, so that is no sign of stability either. Near or below the simulated amounts of O*, DFT's layers rebuild the face or react, so their saturation is unsure, and a real face may go on reacting.", "rev-vdW-DF2": 0.0, "r²SCAN+rVV10": 0.0, "optB88-vdW": 0.0, "RPBE": 0.0}, {"member": "SiHCl3 and then H2", "note": "At 400 °C rev-vdW-DF2 favours solid C after Ru(acac)2(CO)2, by 1.03 eV an atom; and C after SiHCl3, by 0.94 eV an atom. The model keeps such atoms on top, for another dose to remove, so a real film may be less pure, or that solid. At 400 and 550 to 650 °C in rev-vdW-DF2; 475 to 500 °C in r²SCAN+rVV10 the deposit's ratio of Si to Ru is over an eighth off 1, so some or all of it is another silicide or the metal, though it counts as RuSi. The precursor's carbon has no sink in the model's main runs, so any that stays shuts the face, and limits the growth by assumption. A lack of deposition by the precursor alone, or a window's upper end, is therefore no sign that it's stable. In the other limit, if its carbon can also become graphite with no barrier, which may be too easy, the precursor alone still stops up to 650 °C in rev-vdW-DF2. Other residues, or fragments that don't reach bare C, can still shut the face, so that is no sign of stability either. In rev-vdW-DF2 at 250 to 375 °C a dose converts or removes nearly all of the main solid in the one layer within reach, so with a deeper reach it might go on. Near or below the simulated amounts of O*, DFT's layers rebuild the face or react, so their saturation is unsure, and a real face may go on reacting.", "rev-vdW-DF2": 25.0, "r²SCAN+rVV10": 0.0, "optB88-vdW": 0.0, "RPBE": 0.0}], "agreement": {"margin": 25.0, "all methods but RPBE": {"on_each_member's_sign": {"agree": 0, "disagree": 0, "too_close_to_tell": 11}, "on_each_pair's_order": {"agree": 0, "disagree": 0, "too_close_to_tell": 55}}, "all methods": {"on_each_member's_sign": {"agree": 0, "disagree": 0, "too_close_to_tell": 11}, "on_each_pair's_order": {"agree": 0, "disagree": 0, "too_close_to_tell": 55}}, "r²SCAN+rVV10 against rev-vdW-DF2": {"on_each_member's_sign": {"agree": 0, "disagree": 0, "too_close_to_tell": 11}, "on_each_pair's_order": {"agree": 0, "disagree": 0, "too_close_to_tell": 55}, "mean_difference": -4.55, "mean_absolute_difference_as_percent_of_the_mean_size": null, "mean_absolute_difference_in_changes_between_members_as_percent_of_their_mean_size": null}, "optB88-vdW against rev-vdW-DF2": {"on_each_member's_sign": {"agree": 0, "disagree": 0, "too_close_to_tell": 11}, "on_each_pair's_order": {"agree": 0, "disagree": 0, "too_close_to_tell": 55}, "mean_difference": -4.55, "mean_absolute_difference_as_percent_of_the_mean_size": null, "mean_absolute_difference_in_changes_between_members_as_percent_of_their_mean_size": null}, "RPBE against rev-vdW-DF2": {"on_each_member's_sign": {"agree": 0, "disagree": 0, "too_close_to_tell": 11}, "on_each_pair's_order": {"agree": 0, "disagree": 0, "too_close_to_tell": 55}, "mean_difference": -4.55, "mean_absolute_difference_as_percent_of_the_mean_size": null, "mean_absolute_difference_in_changes_between_members_as_percent_of_their_mean_size": null}}}]}